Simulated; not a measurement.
{"formula": "YMgSi2", "space_group": "I4_1/amd", "property": "Bader charges", "method": {"name": "r²SCAN, with Bader's analysis of the density", "program": "our DFT code", "known_error": "In our tests on over 100 crystals, our DFT code's and VASP's mean charges of an element differed by 0.01 e in the median, and by about 0.3 e at most, in perchlorates, where our DFT code's match a calculation with all the electrons."}, "notes": ["Sites are numbered by element in the order of the structure's list, and are given only where an element's atoms differ by 0.05 e or more.", "A Bader charge is not an oxidation state: in a salt it's usually smaller, and in an alloy it also counts how the atoms share the space.", "Our own script averages the atoms' charges, and gives any maximum of the density on a bond between two like atoms of a non-metal or metalloid to those atoms.", "Electrons between the atoms, as in an electride, count as an atom's unless the density has a maximum there."], "values": {"mean_charges_e": {"Y": 1.63, "Mg": 1.43, "Si": -1.53}, "charges_of_unlike_sites_e": {"Si1": -0.95, "Si2": -2.11}, "mean_basin_volumes_Å3": {"Y": 16.7, "Mg": 7.5, "Si": 27.4}}, "structure": {"origin_choice": 2, "cell": {"a": 4.166, "c": 36.408}, "sites": [["Y", "8e", 0, 0.25, 0.2967], ["Mg", "8e", 0, 0.25, 0.1249], ["Si", "8e", 0, 0.25, 0.7642], ["Si", "8e", 0, 0.25, 0.8269]], "relaxed_in": "r²SCAN", "starting_structure": "a guess, made by putting other elements into another crystal's structure, and relaxing or resizing it with learned potentials"}, "ground_state": {"method": "r²SCAN", "program": "our DFT code", "energy_above_hull_meV_per_atom": 40, "magnetic_order": "none"}, "run_times": {"this_property": ["Our DFT code, r²SCAN single point with Bader charges (16 atoms, 288 k-points): 35 s on 4 vCPUs (AMD EPYC)."]}}